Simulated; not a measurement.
{"material": "P6₃/mmc Hf(0001) on I-42d ZnSnP₂(101)", "family": "metals on semiconductors and insulators", "design": {"substrate": "ZnSnP2", "film": "Hf", "fit": 1}, "method": "One abrupt interface between two stoichiometric slabs in vacuum, at 0 K, with the film strained to the substrate. Indices are on the axes of each space group's standard setting. Each crystal was relaxed beforehand in r²SCAN+rVV10 in VASP. The learned potential PET-MAD ranked its faces and endings, and with D3 chose the arrangement, and but for magnetic metals and some other magnets set the film's thinning and inner displacements and each slab's far face, which DFT holds as they are. r²SCAN+rVV10 in our DFT code (PAW, 480 eV, dipole correction) relaxed up to 6 Å on each side of the interface, and the same atoms of each slab alone, for up to three pairs of endings. The values are those of the pair with the highest work of separation less the cost of its two cuts, which is the potential's less what the bare slabs gain in DFT. Band edges are those of the unstrained bulk crystals in HSE06, plus any spin–orbit shift from r²SCAN in VASP, lined up by the atoms' potentials in each slab's middle, and followed to the interface along any field there.", "check_against_measurements": {"summary": "The barriers were compared with published measurements on 249 pairs, whatever face was measured and with a pair's two barriers related by its measured gap, and were 0.45 eV off for electrons and 0.53 for holes (root mean square), with the largest misses on wide gaps. Their differences between two substrates under one metal beat predicting none, though for electrons only narrowly without the gaps of over 5 eV, but those between two metals on one substrate didn't: they were 0.44 eV off against 0.38, though 70% of those measured at 0.2 eV or more had the right sign. The works were compared with those of 62 pairs, mostly from liquid drops on ceramics or glass and then raised by 28% (the median by which the solid metals' calculated surface energies exceed their liquids' measured surface tensions), and were 0.76 J/m² too high on average, most of all on nitrides, SiC and diamond, and their differences were worse than predicting none (1.04 against 0.54 J/m²). The dipole is unchecked. Where two metals' barriers were calculated to differ by 0.65 eV or more, the measured difference was typically a third of that, so a ranking of metals is the calculation's, and may not hold in real contacts. The 25 electron barriers that were calculated at 0.6 eV or less, with 1.5 eV or more for holes, were 0.5 eV too low on average. About a fifth of the library was added after this comparison: most of its magnets, ordered alloys and semimetals, every crystal of over 24 atoms, and those with Pr, Nd or a noble gas. Eleven electron barriers with those metals, seven of them Cr's, were then 0.77 eV off, or 0.43 without Cr on BN, which was 2.2 eV too low. Three more were stopped unfinished.", "properties": {"electron barrier": {"bar": "missed, with an error in a change of substrate of 0.63 eV, against a bar of 0.40 and 1.31 for predicting no change", "least_change_taken_as_resolved": "0.65 eV"}, "hole barrier": {"bar": "missed, with an error in a change of substrate of 0.80 eV, against a bar of 0.40 and 1.71 for predicting no change", "least_change_taken_as_resolved": "0.8 eV"}}, "failed": {"a barrier's change between two metals on one substrate": "an error of 0.44 eV, against a bar of 0.40 and 0.38 for predicting no change", "work of separation": "an error in a change of 1.04 J/m², against a bar of 0.45 and 0.54 for predicting no change"}}, "known_limit": "Against measurements of liquid metals on crystals with a gap, this method's works of separation did worse than predicting no change. They are those of ideal, clean faces, and can be many times the measured ones, above all on diamond, SiC and nitrides. Our DFT code often warns that a k-mesh, which is shifted off Γ, lacks the crystal's symmetry. For 107 bulk crystals with that warning, the HSE06 gaps were within 0.1 eV of VASP's. Its effect on the slabs is untested.", "warnings": ["Nothing tests how far the two crystals would react in time, or whether this interface could be grown. Other faces, endings or oxygen contents can give very different values."], "caution": "Some of these results are doubtful; see the notes after them.", "substrate": {"formula": "ZnSnP2", "space_group": "I-42d", "lattice_lengths_A": [5.631, 5.631, 11.285], "face": "(101)", "cells_in_the_ending": 2, "outer_planes_before_relaxing": "P, Zn₂ at 0.6 Å, P₂ at 1.1 Å, Sn₂ at 1.9 Å", "on_the_relaxed_bare_face": "each element's outermost atom lies at a depth of 0.0 Å for P, 0.8 Å for Zn and 1.4 Å for Sn", "hse06_gap_eV": 1.72, "r2scan_rvv10_gap_without_spin_orbit_coupling_eV": 1.29, "spin_orbit_coupling_included": true, "bare_ionisation_energy_eV": 5.23, "bare_electron_affinity_eV": 3.51}, "film": {"formula": "Hf", "space_group": "P6_3/mmc", "lattice_lengths_A": [3.183, 3.183, 5.022], "face": "(0001)", "cells_in_the_ending": 1, "outer_planes_before_relaxing": "Hf, Hf at 2.5 Å", "note": "The lattice lengths are the unstrained crystal's, and the bare levels the strained film's.", "bare_work_function_eV": 4.59}, "fit": "8 cells of Hf(0001) on 2 of ZnSnP₂(101), with [1-100] along [010], in 71.0 Å² and 120 atoms; the film is strained by +2.1% and −0.9% in the plane and −0.3% along its normal", "values": {"electron_barrier_eV": 1.0, "hole_barrier_eV": 0.71, "work_of_separation_J_per_m2": 2.96, "shortest_distance_across_A": 2.48, "interface_dipole_eV": 0.08}, "standard_errors": {"work_of_separation_J_per_m2": 0.07, "electron_barrier_eV": 0.12, "hole_barrier_eV": 0.12, "interface_dipole_eV": 0.02, "shortest_distance_across_A": 0.02}, "definitions": {"electron_barrier_eV": "The substrate's conduction edge less the Fermi level.", "hole_barrier_eV": "The Fermi level less the substrate's valence edge.", "work_of_separation_J_per_m2": "The energy to part the interface into two relaxed slabs, with the film still strained.", "shortest_distance_across_A": "The shortest distance between an atom of the substrate and one of the film.", "interface_dipole_eV": "How far joining raises the film's levels against the substrate's, from where a common vacuum level puts them.", "standard_errors": "Rough allowances for tied endings, a field in a slab, charge in r²SCAN's bands or a semimetal's gap on the k-mesh. They aren't statistical, and leave out the method's own error."}, "search": ["the learned potential PET-MAD, with D3's dispersion, relaxed 32 placings of 2 pairs of endings, and has a work of separation of 2.98 J/m² for this one", "ZnSnP₂(101) is made neutral by a partly filled outer plane, and ends, before relaxing and in 2 cells of its face, in P, Zn₂ at 0.6 Å, P₂ at 1.1 Å, Sn₂ at 1.9 Å", "Hf ends, before relaxing and in one cell of its face, in Hf, Hf at 2.5 Å"], "other_endings": ["in the same DFT with ZnSnP₂ ending in Zn, P at 0.6 Å, Zn at 1.3 Å, P₂ at 1.8 Å, which ranks 0.05 J/m² behind: electron barrier 0.76 eV, hole barrier 0.96 eV, dipole +0.04 eV and work of separation 2.81 J/m², with a bare ionisation energy of 5.51 eV for ZnSnP₂ and Hf–P nearest across (its joined cell's furthest atom, of Zn, moved 2.28 Å; less sure, for a rearranged joined cell)", "another pair of endings ties with the first, in this ranking or in the potential's alone, so its values could have come first"], "bonding": "shortest distance across 2.48 Å (Hf–P, the film's atom first); contacts within 1.17 times their covalent radii and 0.7 Å of both atoms' shortest: Hf–P 15.5 per nm² at 2.48–3.07 Å, Hf–Zn 8.4 per nm² at 2.58–3.17 Å, Hf–Sn 5.6 per nm² at 3.02–3.26 Å", "structure": {"cell_A": [[5.631, 0.0, 0.0], [0.0, 12.612, 0.0], [0.0, 0.0, 50.4]], "symbols": "P Zn Zn P P Sn Sn P P Sn Sn P P Zn Zn P P Zn Zn P P Sn Sn P P Sn Sn P P Zn Zn P P Zn Zn P P Sn Sn P P Sn Sn P P Zn Zn P P Zn Zn P P Sn Sn P P Sn Sn P P Zn Zn P P Zn Zn P P Sn Sn P P Sn Sn P P Zn Zn P Hf Hf Hf Hf Hf Hf Hf Hf Hf Hf Hf Hf Hf Hf Hf Hf Hf Hf Hf Hf Hf Hf Hf Hf Hf Hf Hf Hf Hf Hf Hf Hf Hf Hf Hf Hf Hf Hf Hf Hf", "substrate_atoms": 80, "positions_from_the_learned_potential_A": [[3.44, 7.5, 7.16], [2.98, 9.81, 7.97], [0.9, 3.57, 8.13], [4.14, 11.94, 7.91], [1.86, 6.05, 8.02], [2.65, 1.42, 8.6], [5.45, 7.52, 8.8], [1.25, 9.51, 9.47], [4.49, 3.18, 9.38], [5.48, 11.52, 10.0], [2.96, 5.09, 10.14], [1.45, 0.72, 10.78], [4.22, 7.07, 10.93], [0.04, 2.51, 11.35], [2.73, 8.91, 11.3], [4.07, 10.76, 11.97], [1.3, 4.44, 11.95], [2.82, 0.03, 12.6], [0.0, 6.34, 12.6], [4.22, 1.87, 13.12], [1.41, 8.17, 13.12], [2.82, 3.81, 13.86], [0.0, 10.12, 13.86], [1.53, 12.01, 14.49], [4.35, 5.7, 14.49], [0.0, 1.29, 15.12], [2.82, 7.59, 15.12], [1.41, 3.23, 15.86], [4.22, 9.54, 15.86], [0.0, 5.07, 16.38], [2.82, 11.38, 16.38], [4.1, 0.65, 17.01], [1.28, 6.96, 17.01], [2.82, 2.55, 17.64], [0.0, 8.85, 17.64], [4.22, 4.38, 18.16], [1.41, 10.69, 18.16], [2.82, 6.33, 18.9], [0.0, 0.02, 18.9], [1.53, 1.91, 19.53], [4.35, 8.22, 19.53], [0.0, 3.8, 20.16], [2.82, 10.11, 20.16], [1.41, 5.75, 20.9], [4.22, 12.05, 20.9], [0.0, 7.58, 21.42], [2.82, 1.28, 21.42], [4.1, 3.17, 22.05], [1.28, 9.47, 22.05], [2.82, 5.06, 22.68], [0.0, 11.37, 22.68], [4.22, 6.9, 23.2], [1.41, 0.59, 23.2], [2.82, 8.84, 23.94], [0.0, 2.54, 23.94], [1.53, 4.43, 24.57], [4.35, 10.73, 24.57], [0.0, 6.32, 25.2], [2.82, 0.01, 25.2], [1.41, 8.26, 25.94], [4.22, 1.96, 25.94], [5.62, 10.08, 26.46], [2.79, 3.81, 26.45], [4.07, 5.68, 27.11], [1.3, 11.93, 27.09], [2.86, 7.63, 27.69], [0.08, 1.24, 27.61], [4.31, 9.37, 28.32], [1.32, 3.16, 28.2], [2.83, 11.26, 28.98], [5.55, 5.1, 29.07], [1.41, 7.1, 29.5], [4.31, 0.61, 29.33], [5.44, 8.87, 30.58], [3.02, 2.72, 30.0], [2.14, 10.35, 31.3], [4.83, 4.98, 31.64], [5.29, 0.07, 31.31], [2.62, 6.42, 31.29], [1.69, 1.46, 31.8], [3.27, 5.6, 43.24], [4.24, 4.03, 40.83], [3.24, 5.61, 38.28], [4.43, 3.82, 35.72], [3.29, 5.6, 33.65], [3.27, 8.76, 43.24], [4.24, 7.18, 40.83], [3.24, 8.76, 38.28], [4.29, 7.32, 35.75], [3.29, 8.77, 33.08], [0.45, 7.18, 43.24], [1.43, 5.6, 40.83], [0.43, 7.18, 38.28], [1.24, 5.64, 35.8], [0.44, 7.02, 33.14], [3.27, 11.91, 43.24], [4.24, 10.33, 40.83], [3.24, 11.91, 38.28], [4.21, 10.4, 35.65], [3.14, 12.05, 33.14], [0.45, 10.33, 43.24], [1.43, 8.76, 40.83], [0.43, 10.34, 38.28], [1.45, 8.69, 35.61], [0.36, 10.4, 33.2], [3.27, 2.45, 43.24], [4.24, 0.88, 40.83], [3.24, 2.46, 38.28], [3.98, 0.82, 35.83], [3.67, 2.67, 32.91], [0.45, 0.87, 43.24], [1.43, 11.91, 40.83], [0.43, 0.88, 38.28], [1.43, 11.77, 35.8], [0.31, 0.9, 33.78], [0.45, 4.03, 43.24], [1.43, 2.45, 40.83], [0.43, 4.03, 38.28], [1.58, 2.62, 35.84], [0.85, 3.88, 33.18]], "relaxed_positions_A": [[3.44, 7.5, 7.16], [2.98, 9.81, 7.97], [0.9, 3.57, 8.13], [4.14, 11.94, 7.91], [1.86, 6.05, 8.02], [2.65, 1.42, 8.6], [5.45, 7.52, 8.8], [1.25, 9.51, 9.47], [4.49, 3.18, 9.38], [5.48, 11.52, 10.0], [2.96, 5.09, 10.14], [1.45, 0.72, 10.78], [4.22, 7.07, 10.93], [0.04, 2.51, 11.35], [2.73, 8.91, 11.3], [4.07, 10.76, 11.97], [1.3, 4.44, 11.95], [2.82, 0.03, 12.6], [0.0, 6.34, 12.6], [4.22, 1.87, 13.12], [1.41, 8.17, 13.12], [2.82, 3.81, 13.86], [0.0, 10.12, 13.86], [1.53, 12.01, 14.49], [4.35, 5.7, 14.49], [0.0, 1.29, 15.12], [2.82, 7.59, 15.12], [1.41, 3.23, 15.86], [4.22, 9.54, 15.86], [0.0, 5.07, 16.38], [2.82, 11.38, 16.38], [4.1, 0.65, 17.01], [1.28, 6.96, 17.01], [2.82, 2.55, 17.64], [0.0, 8.85, 17.64], [4.22, 4.38, 18.16], [1.41, 10.69, 18.16], [2.82, 6.33, 18.9], [0.0, 0.02, 18.9], [1.53, 1.91, 19.53], [4.35, 8.22, 19.53], [0.0, 3.8, 20.16], [2.82, 10.11, 20.16], [1.41, 5.75, 20.9], [4.22, 12.05, 20.9], [0.0, 7.58, 21.42], [2.82, 1.28, 21.42], [4.1, 3.17, 22.05], [1.28, 9.47, 22.05], [2.82, 5.06, 22.68], [0.0, 11.37, 22.68], [4.22, 6.9, 23.2], [1.41, 0.59, 23.2], [2.82, 8.84, 23.94], [0.0, 2.54, 23.94], [1.53, 4.43, 24.57], [4.35, 10.73, 24.57], [0.0, 6.32, 25.2], [2.82, 0.01, 25.2], [1.41, 8.26, 25.94], [4.22, 1.96, 25.94], [5.62, 10.08, 26.46], [2.78, 3.8, 26.46], [4.06, 5.68, 27.1], [1.31, 11.92, 27.08], [2.86, 7.62, 27.69], [0.1, 1.23, 27.59], [4.33, 9.37, 28.32], [1.32, 3.15, 28.22], [2.83, 11.25, 29.0], [5.54, 5.08, 29.09], [1.41, 7.08, 29.49], [4.33, 0.59, 29.3], [5.44, 8.85, 30.58], [3.07, 2.71, 29.97], [2.1, 10.26, 31.29], [4.83, 4.96, 31.65], [5.26, 0.18, 31.33], [2.59, 6.31, 31.27], [1.76, 1.38, 31.76], [3.3, 5.65, 43.25], [4.27, 4.07, 40.84], [3.28, 5.65, 38.29], [4.43, 3.93, 35.76], [3.33, 5.68, 33.66], [3.3, 8.8, 43.25], [4.27, 7.23, 40.84], [3.28, 8.81, 38.29], [4.34, 7.38, 35.78], [3.38, 8.77, 33.1], [0.49, 7.23, 43.25], [1.46, 5.65, 40.84], [0.46, 7.23, 38.29], [1.3, 5.69, 35.83], [0.47, 7.06, 33.19], [3.3, 11.96, 43.25], [4.27, 10.38, 40.84], [3.28, 11.96, 38.29], [4.25, 10.42, 35.68], [3.15, 12.04, 33.22], [0.49, 10.38, 43.25], [1.46, 8.8, 40.84], [0.46, 10.38, 38.29], [1.5, 8.76, 35.59], [0.37, 10.47, 33.24], [3.3, 2.5, 43.25], [4.27, 0.92, 40.84], [3.28, 2.5, 38.29], [4.06, 0.87, 35.84], [3.65, 2.67, 32.93], [0.49, 0.92, 43.25], [1.46, 11.96, 40.84], [0.46, 0.92, 38.29], [1.48, 11.83, 35.83], [0.38, 0.92, 33.77], [0.49, 4.07, 43.25], [1.46, 2.5, 40.84], [0.46, 4.08, 38.29], [1.58, 2.63, 35.86], [0.86, 3.92, 33.22]], "largest_force_eV_per_A": 0.062}, "notes_on_the_results": {"warnings": ["ZnSnP₂'s bare levels, and so the dipole, are those of its partly filled plane, and may be far from a real surface's. So may the line-up, where the crystals hardly bond."]}, "run_times": ["structure search with the learned potential PET-MAD and D3 (120 atoms): 249 s on 16 vCPUs (AMD EPYC).", "r²SCAN+rVV10 potentials and edges of a bulk crystal in our DFT code (8 atoms): 7 s on 16 vCPUs (AMD EPYC).", "HSE06 band edges of a bulk crystal in our DFT code (8 atoms): 9 s on 16 vCPUs (AMD EPYC).", "r²SCAN+rVV10 relaxation of a slab in our DFT code, 5 runs (40 to 120 atoms): 131 to 2,016 s each on 16 vCPUs (Intel Xeon).", "r²SCAN+rVV10 single point of a slab in our DFT code, 2 runs (120 atoms): 426 to 428 s each on 60 vCPUs (AMD EPYC, Intel Xeon).", "r²SCAN+rVV10 single point of a slab in our DFT code, 3 runs (40 to 80 atoms): 120 to 225 s each on 16 vCPUs (AMD EPYC, Intel Xeon)."]}